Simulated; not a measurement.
{"formula": "Zr2CO", "space_group": "R-3m", "property": "orbital make-up of the electronic states", "method": {"name": "r²SCAN, with Löwdin's projections of the states", "program": "our DFT code", "known_error": "In our tests on 61 crystals, our DFT code and VASP agreed within 0.05 eV on a centre and 1 point on a share nine times in ten, but another choice of orbitals often changes a share by 10 to 60% of itself, and typically moves a centre by 0.1 eV, or by 0.3 for an early metal's d and 0.7 for a metal's p."}, "notes": ["Our DFT code projects the states on free atoms' orbitals, made orthogonal by Löwdin's method, and our own script averages over energy, so counts and shares are approximate.", "A shell's centre is the mean energy of the middle 80% of its filled states, over all its element's atoms, and its marks are the means around their 10% and 90% points. Its count includes its share of the bonds, so a formally empty shell has one too.", "What a shell has below the lowest energy that is counted, as in the 2s bands of N, O and F, is left out, so its count can be short.", "Energies are from the Fermi level, and states are counted down to −12 eV. A shell may have gaps between its marks, so its centre is a mean and needn't be a level. Weight in a distant band can pull a mark far out, and the centre too.", "Densities of states are of both spins, and are converged to about 5%, except beside narrow peaks and in dips. Those at the Fermi level are averaged over about 0.1 eV, so beside a steep edge they take in its tail.", "The rest of the states lies in shells that aren't named, such as most elements' outer s, or in no orbital, as between the atoms. Most metals' empty p shells aren't projected on, so their neighbours' counts and shares take in part of that weight."], "caution": "The crystal's structure or ground state is in some doubt; see the notes after the results.", "values": {"filled_shells": {"Zr 4d": {"electrons_per_atom": 2.7, "centre_eV": -3.95, "lower_mark_eV": -8.9, "upper_mark_eV": -0.6}, "C 2p": {"electrons_per_atom": 3.3, "centre_eV": -3.9, "lower_mark_eV": -5.0, "upper_mark_eV": -3.0}, "O 2p": {"electrons_per_atom": 5.0, "centre_eV": -6.67, "lower_mark_eV": -7.5, "upper_mark_eV": -4.8}}, "states_at_the_fermi_level_per_eV_per_atom": 0.26, "mean_states_per_eV_per_atom_in_ranges_from_the_fermi_level": {"−1.5 to 0 eV": 0.25, "−0.3 to 0 eV": 0.27, "0 to 0.3 eV": 0.3, "0 to 1.5 eV": 0.36}, "shares_at_the_fermi_level_percent": {"Zr 4d": 84, "O 2p": 7, "C 2p": 6, "the rest": 3}, "states_at_the_fermi_level_per_eV_per_atom_of_its_element": {"Zr 4d": 0.43, "C 2p": 0.061, "O 2p": 0.075}}, "structure": {"cell": {"a": 3.281, "c": 16.289}, "sites": [["Zr", "6c", 0, 0, 0.2568], ["C", "3a", 0, 0, 0], ["O", "3b", 0, 0, 0.5]], "relaxed_in": "r²SCAN", "starting_structure": "a guess, made by putting other elements into another crystal's structure, and relaxing or resizing it with learned potentials"}, "ground_state": {"method": "r²SCAN", "program": "our DFT code", "energy_above_hull_meV_per_atom": 27, "magnetic_order": "none"}, "repeats": [{"of": "the analysis of the shells", "report": ["Our own script projected VASP's r²SCAN states of our DFT code's structure on free atoms' orbitals, made orthogonal by Löwdin's method, so counts and shares are approximate.", "Filled states per atom, of the shells that this analysis covers, with their centre, and in brackets their mean energies around the 10% and the 90% mark: Zr 4d, 2.7 electrons at −3.95 eV (−8.95 to −0.61); C 2p, 3.3 electrons at −3.89 eV (−4.99 to −2.99); O 2p, 5.0 electrons at −6.67 eV (−7.45 to −4.78).", "Energies are from the Fermi level, and states are counted down to −12 eV. A shell may have gaps between its marks, and a little weight in a distant band can pull either one far out."]}, {"of": "the analysis of the Fermi level", "report": ["Our own script projected VASP's r²SCAN states of our DFT code's structure on free atoms' orbitals, made orthogonal by Löwdin's method, so counts and shares are approximate.", "States at the Fermi level, per eV and per atom of each element: Zr 4d 0.446, C 2p 0.062 and O 2p 0.076. So the states there are 84% Zr 4d, 6% C 2p, 7% O 2p and 3% in other orbitals.", "All the states, of both spins, per eV and atom: 0.267 at the Fermi level. Below it they average 0.274 over 0.3 eV and 0.247 over 1.5 eV, and above it 0.296 and 0.357.", "Within 1.5 eV of the Fermi level, and averaged over about 0.1 eV, that density is highest (0.49) at the upper end of that range. It is lowest (0.19) at the lower end of that range."]}], "notes_on_the_results": {"notes": ["Within 1.5 eV of the Fermi level the density of states, per eV and atom and averaged over about 0.1 eV, is highest (0.49) at the upper end of that range. Within 1.5 eV of the Fermi level it is lowest (0.19) at the lower end of that range.", "The remaining notes are on the crystal's structure and ground state.", "Learned potentials relaxed some other structures of this formula and put them higher, and DFT didn't calculate them, so one may still be lower."]}, "run_times": {"this_property": ["Our DFT code, r²SCAN single point with density of states (4 atoms, 13×13×13 k-mesh, 23×23×23 k-mesh for the density of states): 9 s on 16 vCPUs (AMD EPYC)."]}}